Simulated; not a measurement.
{"series": "Adsorption of fluorinating gases on hydroxylated bixbyite Y₂O₃(111), with 3.1 bridging OH per nm²", "what_changes": "the gas", "about": "These values are gathered from the members' own records, and the series may have further members that aren't given here. A pair of members is compared in the methods that have both. The methods disagree on it if two put it in opposite orders, each by more than any stated margin, and it's otherwise too close to tell if one is within that margin. Signs are counted likewise. A percentage is null where the mean size is within the margin. Agreement between methods doesn't show that they're right.", "quantities": [{"quantity": "adsorption energy, in eV", "methods_and_checks": ["Plane-wave PAW DFT, with one adsorbate in a periodic slab's cell. A learned potential proposed the poses, r²SCAN+rVV10 relaxed the best, and the other functionals took its lowest structure, which they relaxed again on metals and left as it was elsewhere, so another form may be lower in them. Each value is for the lowest structure found in which the adsorbate stays whole, counted from the clean slab and the free adsorbate, and is negative for binding. A member that reacted in every start, or in effect in its lowest structure, is missing. Reactions weren't searched for and no barrier was calculated, so a member with no remark on a lower product may be only metastable too. Members can also differ in their cell, as each one's coverage shows, and unlike surfaces in their slab's thickness and in how fully they're ended."], "members": [{"member": "HF", "note": "0.5 per nm²; F bonded to the surface's Y at 2.41 Å, hydrogen-bonded, with 1 Y–O bond of the slab opened; the search also met a lower product of a reaction, at -2.37 eV in r²SCAN+rVV10; its class is unchecked against measurements", "r²SCAN+rVV10": -0.81, "rev-vdW-DF2": -0.7, "RPBE-D3": -0.6, "HSE06-D3": -0.76, "ωB97M-V": -0.65}, {"member": "NF3", "note": "0.5 per nm²; N bonded to the surface's Y at 2.95 Å; the search also met a lower product of a reaction, at -6.78 eV in r²SCAN+rVV10; its class is unchecked against measurements", "r²SCAN+rVV10": -0.45, "rev-vdW-DF2": -0.3, "RPBE-D3": -0.16, "HSE06-D3": -0.3, "ωB97M-V": -0.41}, {"member": "SF6", "note": "0.5 per nm²; F bonded to the surface's Y at 2.85 Å; the search also met a lower product of a reaction, at -0.64 eV in r²SCAN+rVV10; its class is unchecked against measurements", "r²SCAN+rVV10": -0.46, "rev-vdW-DF2": -0.31, "RPBE-D3": -0.27, "HSE06-D3": -0.42, "ωB97M-V": -0.42}, {"member": "ClF3", "note": "0.5 per nm²; F bonded to the surface's Y at 2.34 Å; the search also met a lower product of a reaction, at -4.70 eV in r²SCAN+rVV10; its class is unchecked against measurements", "r²SCAN+rVV10": -2.45, "rev-vdW-DF2": -2.32, "RPBE-D3": -1.97, "HSE06-D3": -2.13, "ωB97M-V": -1.91}, {"member": "XeF2", "note": "0.5 per nm²; F bonded to the surface's Y at 2.45 Å; the search also met a lower product of a reaction, at -3.92 eV in r²SCAN+rVV10; its class is unchecked against measurements", "r²SCAN+rVV10": -0.7, "rev-vdW-DF2": -0.56, "RPBE-D3": -0.45, "HSE06-D3": -0.63, "ωB97M-V": -0.62}], "agreement": {"margin": 0.05, "all methods": {"on_each_member's_sign": {"agree": 5, "disagree": 0}, "on_each_pair's_order": {"agree": 8, "disagree": 0, "too_close_to_tell": 2}}, "rev-vdW-DF2 against r²SCAN+rVV10": {"on_each_member's_sign": {"agree": 5, "disagree": 0}, "on_each_pair's_order": {"agree": 9, "disagree": 0, "too_close_to_tell": 1}, "mean_difference": 0.136, "mean_absolute_difference_as_percent_of_the_mean_size": 14.0, "mean_absolute_difference_in_changes_between_members_as_percent_of_their_mean_size": 2.3}, "RPBE-D3 against r²SCAN+rVV10": {"on_each_member's_sign": {"agree": 5, "disagree": 0}, "on_each_pair's_order": {"agree": 9, "disagree": 0, "too_close_to_tell": 1}, "mean_difference": 0.284, "mean_absolute_difference_as_percent_of_the_mean_size": 29.2, "mean_absolute_difference_in_changes_between_members_as_percent_of_their_mean_size": 15.2}, "HSE06-D3 against r²SCAN+rVV10": {"on_each_member's_sign": {"agree": 5, "disagree": 0}, "on_each_pair's_order": {"agree": 9, "disagree": 0, "too_close_to_tell": 1}, "mean_difference": 0.126, "mean_absolute_difference_as_percent_of_the_mean_size": 12.9, "mean_absolute_difference_in_changes_between_members_as_percent_of_their_mean_size": 15.2}, "ωB97M-V against r²SCAN+rVV10": {"on_each_member's_sign": {"agree": 5, "disagree": 0}, "on_each_pair's_order": {"agree": 8, "disagree": 0, "too_close_to_tell": 2}, "mean_difference": 0.172, "mean_absolute_difference_as_percent_of_the_mean_size": 17.7, "mean_absolute_difference_in_changes_between_members_as_percent_of_their_mean_size": 25.7}}}]}